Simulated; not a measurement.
{"series": "Adsorption of NH3 on fluorinated SiO₂", "what_changes": "its form and face", "about": "These values are gathered from the members' own records, and the series may have further members that aren't given here. A pair of members is compared in the methods that have both. The methods disagree on it if two put it in opposite orders, each by more than any stated margin, and it's otherwise too close to tell if one is within that margin. Signs are counted likewise. A percentage is null where the mean size is within the margin. Agreement between methods doesn't show that they're right.", "quantities": [{"quantity": "adsorption energy, in eV", "methods_and_checks": ["Plane-wave PAW DFT, with one adsorbate in a periodic slab's cell. A learned potential proposed the poses, r²SCAN+rVV10 relaxed the best, and the other functionals took its lowest structure, which they relaxed again on metals and left as it was elsewhere, so another form may be lower in them. Each value is for the lowest structure found in which the adsorbate stays whole, counted from the clean slab and the free adsorbate, and is negative for binding. A member that reacted in every start, or in effect in its lowest structure, is missing. Reactions weren't searched for and no barrier was calculated, so a member with no remark on a lower product may be only metastable too. Members can also differ in their cell, as each one's coverage shows, and unlike surfaces in their slab's thickness and in how fully they're ended."], "members": [{"member": "α-quartz SiO₂(0001) with 9.7 F per nm²", "note": "0.7 per nm²; N bonded to the surface's Si at 2.04 Å, hydrogen-bonded; its class is unchecked against measurements", "r²SCAN+rVV10": -0.67, "rev-vdW-DF2": -0.6, "RPBE-D3": -0.48, "HSE06-D3": -0.62, "ωB97M-V": -0.63}, {"member": "α-cristobalite SiO₂(101) with 4.9 F per nm²", "note": "0.6 per nm²; no bond to the surface; its class is unchecked against measurements", "r²SCAN+rVV10": -0.34, "rev-vdW-DF2": -0.28, "RPBE-D3": -0.28, "HSE06-D3": -0.31, "ωB97M-V": -0.33}, {"member": "amorphous SiO₂ with 4.1 F per nm²", "note": "0.7 per nm²; N bonded to the surface's Si at 2.03 Å, hydrogen-bonded; counted from a metastable form of the clean slab; its class is unchecked against measurements", "r²SCAN+rVV10": -0.6, "rev-vdW-DF2": -0.55, "RPBE-D3": -0.45, "HSE06-D3": -0.58, "ωB97M-V": -0.57}], "agreement": {"margin": 0.05, "all methods": {"on_each_member's_sign": {"agree": 3, "disagree": 0}, "on_each_pair's_order": {"agree": 2, "disagree": 0, "too_close_to_tell": 1}}, "rev-vdW-DF2 against r²SCAN+rVV10": {"on_each_member's_sign": {"agree": 3, "disagree": 0}, "on_each_pair's_order": {"agree": 2, "disagree": 0, "too_close_to_tell": 1}, "mean_difference": 0.06, "mean_absolute_difference_as_percent_of_the_mean_size": 11.2, "mean_absolute_difference_in_changes_between_members_as_percent_of_their_mean_size": 6.1}, "RPBE-D3 against r²SCAN+rVV10": {"on_each_member's_sign": {"agree": 3, "disagree": 0}, "on_each_pair's_order": {"agree": 2, "disagree": 0, "too_close_to_tell": 1}, "mean_difference": 0.133, "mean_absolute_difference_as_percent_of_the_mean_size": 24.8, "mean_absolute_difference_in_changes_between_members_as_percent_of_their_mean_size": 39.4}, "HSE06-D3 against r²SCAN+rVV10": {"on_each_member's_sign": {"agree": 3, "disagree": 0}, "on_each_pair's_order": {"agree": 2, "disagree": 0, "too_close_to_tell": 1}, "mean_difference": 0.0333, "mean_absolute_difference_as_percent_of_the_mean_size": 6.2, "mean_absolute_difference_in_changes_between_members_as_percent_of_their_mean_size": 9.1}, "ωB97M-V against r²SCAN+rVV10": {"on_each_member's_sign": {"agree": 3, "disagree": 0}, "on_each_pair's_order": {"agree": 3, "disagree": 0}, "mean_difference": 0.0267, "mean_absolute_difference_as_percent_of_the_mean_size": 5.0, "mean_absolute_difference_in_changes_between_members_as_percent_of_their_mean_size": 9.1}}}]}